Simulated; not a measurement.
{"formula": "Y2CuS4", "space_group": "P2_1/c", "property": "orbital make-up of the electronic states", "method": {"name": "r²SCAN, with Löwdin's projections of the states", "program": "our DFT code", "known_error": "In our tests on 61 crystals, our DFT code and VASP agreed within 0.05 eV on a centre and 1 point on a share nine times in ten, but another choice of orbitals often changes a share by 10 to 60% of itself, and typically moves a centre by 0.1 eV, or by 0.3 for an early metal's d and 0.7 for a metal's p."}, "notes": ["Our DFT code projects the states on free atoms' orbitals, made orthogonal by Löwdin's method, and our own script averages over energy, so counts and shares are approximate.", "A shell's centre is the mean energy of the middle 80% of its filled states, over all its element's atoms, and its marks are the means around their 10% and 90% points. Its count includes its share of the bonds, so a formally empty shell has one too.", "Energies are from the valence-band top, and states are counted down to −12 eV, or −17 for Y 4d and S 3p. A shell may have gaps between its marks, so its centre is a mean and needn't be a level. Weight in a distant band can pull a mark far out, and the centre too.", "The shares of the highest filled and the lowest empty state are means over any states that are degenerate with them. Those within 0.3 eV can differ, since a flatter band nearby can outweigh that state.", "The rest of the states lies in shells that aren't named, such as most elements' outer s, or in no orbital, as between the atoms. Most metals' empty p shells aren't projected on, so their neighbours' counts and shares take in part of that weight.", "The d shell of Y is wide enough to take in part of the neighbours' states, so its weight in the filled states can be too high.", "The remaining notes are on the crystal's structure and ground state.", "r²SCAN puts Cu's and Ag's filled d levels too high, so such a compound's gap is typically 0.6 to 1.1 eV too narrow, and can close."], "caution": "The crystal's structure or ground state is in some doubt; see the notes after the results.", "structure": {"cell": {"a": 7.491, "b": 7.119, "c": 10.806, "beta": 105.92}, "sites": [["Y", "4e", 0.043, 0.1312, 0.3271], ["Y", "4e", 0.4335, 0.1891, 0.133], ["Cu", "4e", 0.2104, 0.6636, 0.5021], ["S", "4e", 0.0623, 0.2025, 0.5933], ["S", "4e", 0.2578, 0.6122, 0.7147], ["S", "4e", 0.2921, 0.0654, 0.8819], ["S", "4e", 0.3775, 0.5381, 0.0244]], "relaxed_in": "r²SCAN", "starting_structure": "a guess, made by putting other elements into another crystal's structure, and relaxing or resizing it with learned potentials"}, "values": {"filled_shells": {"Y 4d": {"electrons_per_atom": 1.8, "centre_eV": null, "lower_mark_eV": null, "upper_mark_eV": -0.9}, "Cu 3d": {"electrons_per_atom": 9.7, "centre_eV": -1.82, "lower_mark_eV": -3.7, "upper_mark_eV": -0.5}, "S 3p": {"electrons_per_atom": 4.7, "centre_eV": -3.08, "lower_mark_eV": -5.2, "upper_mark_eV": -0.8}}, "shares_within_0.3_eV_of_the_valence_band_top_percent": {"S 3p": 54, "Cu 3d": 36, "Y 4d": 7, "the rest": 3}, "shares_within_0.3_eV_of_the_conduction_band_bottom_percent": {"Y 4d": 55, "S 3p": 27, "Cu 3d": 3, "the rest": 15}, "shares_of_the_highest_filled_state_percent": {"S 3p": 62, "Cu 3d": 31, "Y 4d": 4, "the rest": 3}, "shares_of_the_lowest_empty_state_percent": {"Y 4d": 46, "S 3p": 31, "Cu 3d": 4, "the rest": 19}}, "ground_state": {"method": "r²SCAN", "program": "our DFT code", "energy_above_hull_meV_per_atom": 60, "magnetic_order": "none"}, "notes_on_the_results": {"notes": ["Part of Y 4d lies far down, among the s bands, which pull its lower mark down to −12.2 eV, and can pull its centre too, which comes out at −3.95 eV, so neither is given as a value.", "The remaining notes are on the crystal's structure and ground state.", "The crystal's relaxation moved far from the starting structure."]}, "run_times": {"this_property": ["Our DFT code, r²SCAN single point with density of states (28 atoms, 48 k-points, 384-point k-mesh for the density of states): 88 s on 16 vCPUs (AMD EPYC)."]}}